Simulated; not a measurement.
{"reaction": "Mo(CH3O)2Cl3 + CH3OH → Mo(CH3O)3Cl2 + HCl", "what": "Protolysis in the gas: the CH3O of CH3OH takes the place of Cl on Mo, and that leaves with its H.", "about": "One reaction of two uncharged molecules in the gas. The first is a precursor for atomic layer or chemical vapour deposition, a fragment of one or the product of its earlier exchanges, and the other a co-reactant, etchant, by-product or radical that it may meet. Such reactions run where doses overlap, and are only analogues of those on a surface. The reaction was listed by rule, so the same pair may react faster in another way, and its molecules may never have been made. Each is taken as a monomer, though some, such as BH3 and many of Al's, dimerise. Formulas show which atoms are joined, and no multiple bonds.", "method": {"program": "PySCF 2.15.1, in Gaussian basis sets with density fitting. Elements beyond Kr have scalar-relativistic core potentials, and lighter ones no relativity.", "search": "The learned potential OrbMol-v2 searched each molecule's shapes, conformers and spins. It sought the path from random guesses with the bonds half made, and by drawing the free molecules together, and followed each saddle down on both sides. Isomers of one complex are taken to interconvert freely.", "structures": "The lowest few forms of each molecule and the lowest path's saddles were relaxed in ωB97X-D3(BJ), in def2-TZVP with def2-SVP on C and H. So were that path's intermediates, and the reactants' complex and the deepest one where the potential binds them by over 34 kJ/mol, in one whole spin. That functional also gave the harmonic vibrations (by finite differences), the dipoles, the Mayer bond orders and the Hirshfeld charges, whose free atoms are spherical, spin-restricted Hartree–Fock ones.", "energies": "Single points on those structures in def2-TZVPD, with no counterpoise correction. ωB97M-V is the main method, and each molecule has the spin that is lowest in it. Open shells are unrestricted, and so is a singlet saddle, pair's complex or molecule with a partly filled d shell, where ωB97X-D3(BJ) finds that lower. Those states were tested for stability only in that functional, from which the others start. The d⁰ molecules of Cr, Ru and Os were tested too, unless a doubt says otherwise, but are taken as open shells only where all four functionals prefer that by 8 kJ/mol or more, since exact exchange favours it. Other singlet molecules are restricted and untested. r²SCAN has no exact exchange, and usually puts barriers too low. Spin–orbit coupling is left out, but for the levels of free O, OH and halogen atoms, which are from separate first-order PBE0 runs in our DFT code.", "thermal_terms": "Ideal gases at 1 bar, of rigid rotors with unscaled harmonic vibrations, each in one conformer. The entropy of modes under about 100 cm⁻¹ is damped by Grimme's formula. All the methods share these terms.", "rates": "Transition-state theory from the free reactants over each saddle, with Eckart's tunnelling. That is in series with their meeting, as hard spheres 5 Å across, and with the products' parting, by detailed balance with such a meeting (or for a single product, with its falling apart at kT/h). They're forward rates, in the limit of high pressure, with any complex in a steady state. An error of 10 kJ/mol changes one eightfold at 300 °C. The shared entropies' error can be tenfold too, and isn't in the spread."}, "known_errors": ["Against measurements on small molecules, ωB97M-V missed three of our five marks. Its reaction enthalpies are off by 7 kJ/mol on average (8%) in 27 cases with no transition metal, which passed, and by 20 (24%) in 14 with one, which missed. Its 16 rates of abstraction are off threefold on average, which passed. Its 12 other rates are off twentyfold, and their changes between like cases by 106%, which missed. The worst are its only two of transition metals: Ti(NMe2)4 with NH3 is ten million times too slow, for no known reason, and Fe(CO)4 with H2, which changes spin, 20,000 times too fast. Its 20 activation energies are off by 7 kJ/mol (42%), which missed. In that order CCSD(T), which lacks that Ti case, is off by 6%, 16%, elevenfold, eightfold and 21%. Four more cases have no calculated rate. Nearly all the rates are of silanes and germanes, and none is of Mo, W, Ru, Rh or Ir, nor of an exchange between centres, a silylation, an addition to an oxo or a transfer of O.", "In 47 random cases with a rate, most of them small, a separate search from other random starts gave one over ten times higher in 1 (2%), by 300,000 times, and over ten times lower in 2.", "DFT refines only the potential's lowest saddle for a stage, unless that fails. "], "molecules": {"Mo(CH3O)2Cl3": {"spin": "doublet", "reacting_bonds": ["Mo–Cl 2.24 Å, order 1.12"], "charges_e": ["Mo +0.78"], "dipole_D": 4.25, "symmetry_number": 1}, "CH3OH": {"spin": "singlet", "reacting_bonds": ["H–O 0.96 Å, order 0.98"], "dipole_D": 1.78, "symmetry_number": 1}, "Mo(CH3O)3Cl2": {"spin": "doublet", "reacting_bonds": ["Mo–O 1.81 Å, order 1.05"], "charges_e": ["Mo +0.84"], "dipole_D": 3.12, "symmetry_number": 1}, "HCl": {"spin": "singlet", "reacting_bonds": ["H–Cl 1.28 Å, order 0.99"], "dipole_D": 1.26, "symmetry_number": 1}}, "reaction_enthalpy_at_298_K_kJ_mol": {"ωB97M-V": 3.8, "PW6B95-D3(BJ)": 9.2, "PBE0-D3(BJ)": 10.4, "r²SCAN-D4": 4.6, "range": "6.6 kJ/mol, of values near zero", "signs": "agree"}, "of_which_zero_point_kJ_mol": -9.9, "reaction_entropy_at_298_K_J_mol_K": -21.4, "ωB97M-V_reaction_free_energy_at_1_bar_kJ_mol": {"100 °C": 12.1, "200 °C": 14.5, "300 °C": 16.8, "400 °C": 19.0}, "paths": [{"whole_spin": "doublet", "tries": 208, "path": "The lowest found. A lower one may exist.", "stages": [{"saddle_between": "the reactants' complex and the products' complex, by descents on the potential, whose saddle is like this one", "imaginary_mode_cm-1": "90i", "enthalpy_over_the_free_reactants_at_298_K_kJ_mol": {"ωB97M-V": -16.4, "PW6B95-D3(BJ)": -11.1, "PBE0-D3(BJ)": -14.9, "r²SCAN-D4": -25.5, "range": "14.4 kJ/mol, 85% of their mean size", "signs": "agree"}, "of_which_zero_point_kJ_mol": -4.4, "entropy_at_298_K_J_mol_K": -175.6, "parting": ["Mo–Cl 2.98 Å, order 0.35", "H–O 1.59 Å, order 0.11"], "forming": ["Mo–O 1.95 Å, order 0.77", "H–Cl 1.35 Å, order 0.80"], "charge_on_the_first_reactants_atoms_e": 0.05, "spin_on_them": 0.93, "structure_Å": "Mo 0.00 0.00 0.00; C -2.85 1.07 0.13; H -3.25 0.11 0.50; H -3.24 1.90 0.73; H -3.12 1.20 -0.93; O -1.44 1.05 0.25; C 0.76 -2.39 -1.74; H 0.06 -3.06 -1.21; H 0.35 -2.12 -2.72; H 1.74 -2.87 -1.85; O 0.93 -1.22 -0.97; Cl -1.41 -1.81 0.60; Cl 1.08 0.06 1.97; Cl -0.79 0.67 -2.79; C 2.45 1.61 -0.71; H 2.77 1.72 0.34; H 2.96 0.74 -1.15; H 2.74 2.52 -1.27; O 1.05 1.45 -0.79; H 0.21 1.30 -2.14"}], "lowest_complexes_found": [{"what": "the reactants' complex", "enthalpy_over_the_free_reactants_at_298_K_kJ_mol": {"ωB97M-V": -86.0, "PW6B95-D3(BJ)": -79.3, "PBE0-D3(BJ)": -79.9, "r²SCAN-D4": -86.8, "range": "7.5 kJ/mol, 9% of their mean size", "signs": "agree"}, "entropy_at_298_K_J_mol_K": -173.5, "parting": ["Mo–Cl 2.43 Å, order 0.86", "H–O 0.97 Å, order 0.91"], "forming": ["Mo–O 2.20 Å, order 0.37", "H–Cl 2.39 Å, order 0.06"], "charge_on_the_first_reactants_atoms_e": -0.19, "spin_on_them": 0.98}]}], "rates": {"°C": [100, 200, 300, 400], "log10_rate_constant_cm3_per_molecule_and_s": {"ωB97M-V": [-13.3, -13.7, -13.8, -13.9], "PW6B95-D3(BJ)": [-14.1, -14.2, -14.3, -14.3], "PBE0-D3(BJ)": [-13.5, -13.8, -14.0, -14.0], "r²SCAN-D4": [-12.1, -12.7, -13.0, -13.2], "range": [2.0, 1.5, 1.3, 1.1]}, "ωB97M-V_log10_chance_per_collision": [-3.9, -4.3, -4.5, -4.7], "ωB97M-V_limited_at_300_°C_by": "a saddle", "ωB97M-V_tunnelling_factor_at_the_highest_saddle": [1.0, 1.0, 1.0, 1.0]}, "doubts": ["Some of these results are doubtful; see the notes after them."], "notes_on_the_results": {"doubts": ["Its highest saddle lies below the free reactants in electronic energy, where transition-state theory overstates the rate. No barrier was sought on the way into the complex before it."]}, "run_times": ["search over shapes, conformers and spins, with the learned potential OrbMol-v2, 4 runs (2 to 18 atoms): 10 to 93 s each on 4 vCPUs (AMD EPYC).", "ωB97X-D3(BJ) relaxations and vibrations, and single points in four functionals, in PySCF (14 atoms): 3,203 s on 8 vCPUs (AMD EPYC).", "ωB97X-D3(BJ) relaxations and vibrations, and single points in four functionals, in PySCF, 2 runs (2 to 6 atoms): 8 to 31 s each on 4 vCPUs (AMD EPYC).", "ωB97X-D3(BJ) relaxations and vibrations, and single points in four functionals, in PySCF (18 atoms): 4,294 s on 16 vCPUs (Intel Xeon).", "search for a reaction's path, with the learned potential OrbMol-v2, 2 runs (20 atoms): 703 to 814 s each on 16 vCPUs (AMD EPYC).", "ωB97X-D3(BJ) saddle search and vibrations, and single points in four functionals, in PySCF (20 atoms): 2,731 s on 16 vCPUs (AMD EPYC).", "ωB97X-D3(BJ) relaxation of a complex, its vibrations, and single points in four functionals, in PySCF (20 atoms): 3,253 s on 16 vCPUs (AMD EPYC)."]}